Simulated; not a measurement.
{"material": "P-6m2 NbN(10-10) on I4/mmm Cs₂HgO₂(001)", "family": "metals on semiconductors and insulators", "design": {"substrate": "Cs2HgO2", "film": "NbN P-6m2", "fit": 1}, "method": "One abrupt interface between two stoichiometric slabs in vacuum, at 0 K, with the film strained to the substrate. Indices are on the axes of each space group's standard setting. Each crystal was relaxed beforehand in r²SCAN+rVV10 in VASP. The learned potential PET-MAD ranked its faces and endings, and with D3 chose the arrangement, and but for magnetic metals and some other magnets set the film's thinning and inner displacements and each slab's far face, which DFT holds as they are. r²SCAN+rVV10 in our DFT code (PAW, 480 eV, dipole correction) relaxed up to 6 Å on each side of the interface, and the same atoms of each slab alone, for up to three pairs of endings. The values are those of the pair with the highest work of separation less the cost of its two cuts, which is the potential's less what the bare slabs gain in DFT. Band edges are those of the unstrained bulk crystals in HSE06, plus any spin–orbit shift from r²SCAN in VASP, lined up by the atoms' potentials in each slab's middle, and followed to the interface along any field there.", "check_against_measurements": {"summary": "The barriers were compared with published measurements on 249 pairs, whatever face was measured and with a pair's two barriers related by its measured gap, and were 0.45 eV off for electrons and 0.53 for holes (root mean square), with the largest misses on wide gaps. Their differences between two substrates under one metal beat predicting none, though for electrons only narrowly without the gaps of over 5 eV, but those between two metals on one substrate didn't: they were 0.44 eV off against 0.38, though 70% of those measured at 0.2 eV or more had the right sign. The works were compared with those of 62 pairs, mostly from liquid drops on ceramics or glass and then raised by 28% (the median by which the solid metals' calculated surface energies exceed their liquids' measured surface tensions), and were 0.76 J/m² too high on average, most of all on nitrides, SiC and diamond, and their differences were worse than predicting none (1.04 against 0.54 J/m²). The dipole is unchecked. Where two metals' barriers were calculated to differ by 0.65 eV or more, the measured difference was typically a third of that, so a ranking of metals is the calculation's, and may not hold in real contacts. The 25 electron barriers that were calculated at 0.6 eV or less, with 1.5 eV or more for holes, were 0.5 eV too low on average. About a fifth of the library was added after this comparison: most of its magnets, ordered alloys and semimetals, every crystal of over 24 atoms, and those with Pr, Nd or a noble gas. Eleven electron barriers with those metals, seven of them Cr's, were then 0.77 eV off, or 0.43 without Cr on BN, which was 2.2 eV too low. Three more were stopped unfinished.", "properties": {"electron barrier": {"bar": "missed, with an error in a change of substrate of 0.63 eV, against a bar of 0.40 and 1.31 for predicting no change", "least_change_taken_as_resolved": "0.65 eV"}, "hole barrier": {"bar": "missed, with an error in a change of substrate of 0.80 eV, against a bar of 0.40 and 1.71 for predicting no change", "least_change_taken_as_resolved": "0.8 eV"}}, "failed": {"a barrier's change between two metals on one substrate": "an error of 0.44 eV, against a bar of 0.40 and 0.38 for predicting no change", "work of separation": "an error in a change of 1.04 J/m², against a bar of 0.45 and 0.54 for predicting no change"}}, "warnings": ["Nothing tests how far the two crystals would react in time, or whether this interface could be grown. Other faces, endings or oxygen contents can give very different values."], "caution": "Some of these results are doubtful; see the notes after them.", "substrate": {"formula": "Cs2HgO2", "space_group": "I4/mmm", "lattice_lengths_A": [4.358, 4.358, 14.579], "face": "(001)", "cells_in_the_ending": 1, "outer_planes_before_relaxing": "Cs, O at 0.4 Å, Hg at 2.4 Å", "on_the_relaxed_bare_face": "each element's outermost atom lies at a depth of 0.0 Å for Cs, 0.5 Å for O and 2.4 Å for Hg", "hse06_gap_eV": 3.41, "r2scan_rvv10_gap_without_spin_orbit_coupling_eV": 2.44, "spin_orbit_coupling_included": true, "bare_ionisation_energy_eV": 3.5, "bare_electron_affinity_eV": 0.09}, "film": {"formula": "NbN", "space_group": "P-6m2", "lattice_lengths_A": [2.948, 2.948, 2.873], "face": "(10-10)", "cells_in_the_ending": 1, "outer_planes_before_relaxing": "N, Nb at 0.9 Å, N at 2.6 Å", "on_the_relaxed_bare_face": "each element's outermost atom lies at a depth of 0.0 Å for N and 0.6 Å for Nb", "note": "The lattice lengths are the unstrained crystal's, and the bare levels the strained film's.", "bare_work_function_eV": 5.67}, "fit": "9 cells of NbN(10-10) on 4 of Cs₂HgO₂(001), with [1-210] along [010], in 76.0 Å² and 150 atoms; the film is strained by +1.1% and −1.5% in the plane and +0.2% along its normal", "values": {"electron_barrier_eV": 2.65, "hole_barrier_eV": 0.76, "work_of_separation_J_per_m2": 0.45, "shortest_distance_across_A": 3.27, "interface_dipole_eV": 2.93}, "standard_errors": {}, "definitions": {"electron_barrier_eV": "The substrate's conduction edge less the Fermi level.", "hole_barrier_eV": "The Fermi level less the substrate's valence edge.", "work_of_separation_J_per_m2": "The energy to part the interface into two relaxed slabs, with the film still strained.", "shortest_distance_across_A": "The shortest distance between an atom of the substrate and one of the film.", "interface_dipole_eV": "How far joining raises the film's levels against the substrate's, from where a common vacuum level puts them."}, "search": ["the learned potential PET-MAD, with D3's dispersion, relaxed 32 placings, and has a work of separation of 0.49 J/m² for this one", "Cs₂HgO₂ ends, before relaxing and in one cell of its face, in Cs, O at 0.4 Å, Hg at 2.4 Å", "NbN ends, before relaxing and in one cell of its face, in N, Nb at 0.9 Å, N at 2.6 Å"], "other_endings": [], "bonding": "shortest distance across 3.27 Å (N–Cs, the film's atom first); contacts within 1.17 times their covalent radii and 0.7 Å of both atoms' shortest: N–Cs 7.9 per nm² at 3.27–3.58 Å, Nb–Cs 2.6 per nm² at 3.83–3.88 Å", "structure": {"cell_A": [[8.715, 0.0, 0.0], [0.0, 8.715, 0.0], [0.0, 0.0, 48.0]], "symbols": "Cs O Hg O Cs Cs O Hg O Cs Cs O Hg O Cs Cs O Hg O Cs Cs O Hg O Cs Cs O Hg O Cs Cs O Hg O Cs Cs O Hg O Cs Cs O Hg O Cs Cs O Hg O Cs Cs O Hg O Cs Cs O Hg O Cs Nb N Nb N Nb N Nb N Nb N Nb N Nb N Nb N Nb N Nb N Nb N Nb N Nb N Nb N Nb N Nb N Nb N Nb N Nb N Nb N Nb N Nb N Nb N Nb N Nb N Nb N Nb N Nb N Nb N Nb N Nb N Nb N Nb N Nb N Nb N Nb N Nb N Nb N Nb N Nb N Nb N Nb N Nb N Nb N Nb N", "substrate_atoms": 60, "positions_from_the_learned_potential_A": [[2.18, 2.18, 7.12], [4.37, 4.37, 7.68], [0.0, 0.0, 9.64], [0.0, 0.0, 11.61], [2.18, 2.18, 12.03], [0.0, 0.0, 14.52], [2.18, 2.18, 14.94], [2.18, 2.18, 16.92], [2.18, 2.18, 18.9], [4.36, 4.36, 19.32], [2.18, 2.18, 21.81], [4.37, 4.37, 22.17], [8.7, 0.02, 24.16], [8.67, 0.01, 26.1], [2.15, 2.19, 26.87], [2.18, 6.54, 7.12], [4.37, 0.01, 7.68], [0.0, 4.36, 9.64], [0.0, 4.36, 11.61], [2.18, 6.54, 12.03], [0.0, 4.36, 14.52], [2.18, 6.54, 14.94], [2.18, 6.54, 16.92], [2.18, 6.54, 18.9], [4.36, 8.72, 19.32], [2.18, 6.54, 21.81], [4.36, 0.01, 22.15], [8.69, 4.36, 24.16], [8.67, 4.35, 26.09], [2.16, 6.53, 26.8], [6.54, 2.18, 7.12], [0.01, 4.37, 7.68], [4.36, 0.0, 9.64], [4.36, 0.0, 11.61], [6.54, 2.18, 12.03], [4.36, 0.0, 14.52], [6.54, 2.18, 14.94], [6.54, 2.18, 16.92], [6.54, 2.18, 18.9], [8.72, 4.36, 19.32], [6.54, 2.18, 21.81], [0.01, 4.37, 22.18], [4.33, 0.02, 24.13], [4.3, 0.02, 26.06], [6.49, 2.18, 26.86], [6.54, 6.54, 7.12], [0.01, 0.01, 7.68], [4.36, 4.36, 9.64], [4.36, 4.36, 11.61], [6.54, 6.54, 12.03], [4.36, 4.36, 14.52], [6.54, 6.54, 14.94], [6.54, 6.54, 16.92], [6.54, 6.54, 18.9], [8.72, 8.72, 19.32], [6.54, 6.54, 21.81], [0.01, 0.02, 22.18], [4.33, 4.35, 24.14], [4.3, 4.35, 26.07], [6.48, 6.54, 26.79], [8.6, 8.09, 40.88], [7.14, 6.63, 40.02], [7.14, 8.08, 38.34], [5.69, 6.63, 37.48], [8.6, 8.08, 35.78], [7.15, 6.63, 34.92], [7.15, 8.08, 33.21], [5.69, 6.63, 32.36], [5.69, 8.09, 30.61], [7.14, 6.63, 29.97], [2.78, 8.09, 40.88], [1.33, 6.63, 40.02], [1.33, 8.08, 38.34], [8.59, 6.63, 37.48], [2.79, 8.08, 35.78], [1.34, 6.63, 34.92], [1.33, 8.08, 33.21], [8.6, 6.63, 32.35], [8.6, 8.09, 30.6], [1.34, 6.63, 29.97], [5.69, 8.09, 40.88], [4.24, 6.63, 40.02], [4.24, 8.08, 38.34], [2.78, 6.63, 37.48], [5.69, 8.08, 35.78], [4.24, 6.63, 34.92], [4.24, 8.08, 33.22], [2.79, 6.63, 32.36], [2.79, 8.09, 30.62], [4.24, 6.63, 29.97], [8.6, 5.18, 40.88], [7.14, 3.73, 40.02], [7.14, 5.18, 38.34], [5.69, 3.73, 37.48], [8.6, 5.18, 35.78], [7.15, 3.73, 34.92], [7.15, 5.18, 33.21], [5.69, 3.73, 32.37], [5.69, 5.18, 30.62], [7.14, 3.72, 29.97], [2.78, 5.18, 40.88], [1.33, 3.73, 40.02], [1.33, 5.18, 38.34], [8.59, 3.73, 37.48], [2.79, 5.18, 35.78], [1.34, 3.73, 34.92], [1.33, 5.18, 33.21], [8.6, 3.73, 32.36], [8.6, 5.17, 30.6], [1.34, 3.72, 29.98], [5.69, 5.18, 40.88], [4.24, 3.73, 40.02], [4.24, 5.18, 38.34], [2.78, 3.73, 37.48], [5.69, 5.18, 35.78], [4.24, 3.73, 34.92], [4.24, 5.18, 33.22], [2.79, 3.73, 32.37], [2.79, 5.17, 30.62], [4.24, 3.72, 29.99], [8.6, 2.28, 40.88], [7.14, 0.82, 40.02], [7.14, 2.27, 38.34], [5.69, 0.82, 37.48], [8.6, 2.27, 35.78], [7.15, 0.82, 34.92], [7.15, 2.27, 33.21], [5.69, 0.82, 32.36], [5.68, 2.28, 30.63], [7.14, 0.82, 29.97], [2.78, 2.28, 40.88], [1.33, 0.82, 40.02], [1.33, 2.27, 38.34], [8.59, 0.82, 37.48], [2.79, 2.27, 35.78], [1.34, 0.82, 34.92], [1.33, 2.27, 33.21], [8.6, 0.81, 32.36], [8.6, 2.28, 30.61], [1.34, 0.82, 29.97], [5.69, 2.28, 40.88], [4.24, 0.82, 40.02], [4.24, 2.27, 38.34], [2.78, 0.82, 37.48], [5.69, 2.27, 35.78], [4.24, 0.82, 34.92], [4.24, 2.27, 33.22], [2.79, 0.82, 32.37], [2.79, 2.27, 30.63], [4.24, 0.83, 29.99]], "relaxed_positions_A": [[2.18, 2.18, 7.12], [4.37, 4.37, 7.68], [0.0, 0.0, 9.64], [0.0, 0.0, 11.61], [2.18, 2.18, 12.03], [0.0, 0.0, 14.52], [2.18, 2.18, 14.94], [2.18, 2.18, 16.92], [2.18, 2.18, 18.9], [4.36, 4.36, 19.32], [2.18, 2.18, 21.81], [4.36, 4.36, 22.18], [8.7, 0.01, 24.17], [8.68, 0.01, 26.11], [2.15, 2.18, 26.86], [2.18, 6.54, 7.12], [4.37, 0.01, 7.68], [0.0, 4.36, 9.64], [0.0, 4.36, 11.61], [2.18, 6.54, 12.03], [0.0, 4.36, 14.52], [2.18, 6.54, 14.94], [2.18, 6.54, 16.92], [2.18, 6.54, 18.9], [4.36, 8.72, 19.32], [2.18, 6.54, 21.81], [4.36, 0.01, 22.18], [8.7, 4.36, 24.16], [8.67, 4.35, 26.1], [2.16, 6.53, 26.78], [6.54, 2.18, 7.12], [0.01, 4.37, 7.68], [4.36, 0.0, 9.64], [4.36, 0.0, 11.61], [6.54, 2.18, 12.03], [4.36, 0.0, 14.52], [6.54, 2.18, 14.94], [6.54, 2.18, 16.92], [6.54, 2.18, 18.9], [8.72, 4.36, 19.32], [6.54, 2.18, 21.81], [0.0, 4.36, 22.19], [4.34, 0.01, 24.15], [4.32, 0.01, 26.09], [6.5, 2.18, 26.84], [6.54, 6.54, 7.12], [0.01, 0.01, 7.68], [4.36, 4.36, 9.64], [4.36, 4.36, 11.61], [6.54, 6.54, 12.03], [4.36, 4.36, 14.52], [6.54, 6.54, 14.94], [6.54, 6.54, 16.92], [6.54, 6.54, 18.9], [8.72, 8.72, 19.32], [6.54, 6.54, 21.81], [0.0, 0.01, 22.2], [4.34, 4.35, 24.15], [4.31, 4.35, 26.09], [6.49, 6.54, 26.77], [8.59, 8.09, 40.89], [7.14, 6.63, 40.04], [7.14, 8.08, 38.35], [5.69, 6.63, 37.49], [8.59, 8.08, 35.79], [7.15, 6.63, 34.93], [7.15, 8.08, 33.21], [5.69, 6.63, 32.36], [5.69, 8.09, 30.61], [7.14, 6.63, 29.98], [2.78, 8.09, 40.89], [1.33, 6.63, 40.04], [1.33, 8.08, 38.35], [8.59, 6.63, 37.49], [2.78, 8.08, 35.79], [1.34, 6.63, 34.93], [1.33, 8.08, 33.21], [8.6, 6.63, 32.36], [8.6, 8.08, 30.6], [1.34, 6.63, 29.98], [5.69, 8.09, 40.89], [4.23, 6.63, 40.04], [4.23, 8.08, 38.35], [2.78, 6.63, 37.49], [5.69, 8.08, 35.79], [4.24, 6.63, 34.93], [4.24, 8.08, 33.21], [2.79, 6.63, 32.37], [2.79, 8.09, 30.62], [4.24, 6.63, 29.98], [8.59, 5.18, 40.89], [7.14, 3.73, 40.04], [7.14, 5.18, 38.35], [5.69, 3.73, 37.49], [8.59, 5.18, 35.79], [7.15, 3.73, 34.93], [7.15, 5.18, 33.21], [5.69, 3.73, 32.37], [5.69, 5.18, 30.62], [7.14, 3.72, 29.98], [2.78, 5.18, 40.89], [1.33, 3.73, 40.04], [1.33, 5.18, 38.35], [8.59, 3.73, 37.49], [2.78, 5.18, 35.79], [1.34, 3.73, 34.93], [1.33, 5.18, 33.21], [8.6, 3.73, 32.36], [8.6, 5.18, 30.6], [1.34, 3.72, 29.98], [5.69, 5.18, 40.89], [4.23, 3.73, 40.04], [4.23, 5.18, 38.35], [2.78, 3.73, 37.49], [5.69, 5.18, 35.79], [4.24, 3.73, 34.93], [4.24, 5.18, 33.22], [2.79, 3.73, 32.37], [2.79, 5.18, 30.62], [4.24, 3.72, 30.0], [8.59, 2.28, 40.89], [7.14, 0.82, 40.04], [7.14, 2.27, 38.35], [5.69, 0.82, 37.49], [8.59, 2.27, 35.79], [7.15, 0.82, 34.93], [7.15, 2.27, 33.22], [5.69, 0.82, 32.37], [5.69, 2.27, 30.63], [7.14, 0.82, 29.98], [2.78, 2.28, 40.89], [1.33, 0.82, 40.04], [1.33, 2.27, 38.35], [8.59, 0.82, 37.49], [2.78, 2.27, 35.79], [1.34, 0.82, 34.93], [1.33, 2.27, 33.22], [8.6, 0.82, 32.36], [8.6, 2.27, 30.61], [1.34, 0.82, 29.98], [5.69, 2.28, 40.89], [4.23, 0.82, 40.04], [4.23, 2.27, 38.35], [2.78, 0.82, 37.49], [5.69, 2.27, 35.79], [4.24, 0.82, 34.93], [4.24, 2.27, 33.22], [2.79, 0.82, 32.37], [2.79, 2.27, 30.63], [4.24, 0.83, 30.0]], "largest_force_eV_per_A": 0.053}, "notes_on_the_results": {"known_limit": "Against measurements of liquid metals on crystals with a gap, this method's works of separation did worse than predicting no change. They are those of ideal, clean faces, and can be many times the measured ones, above all on diamond, SiC and nitrides. Our DFT code often warns that a k-mesh, which is shifted off Γ, lacks the crystal's symmetry. For 107 bulk crystals with that warning, the HSE06 gaps were within 0.1 eV of VASP's. Its effect on the slabs is untested. "}, "run_times": ["structure search with the learned potential PET-MAD and D3 (150 atoms): 344 s on 16 vCPUs (AMD EPYC).", "r²SCAN+rVV10 potentials and edges of a bulk crystal in our DFT code (5 atoms): 7 s on 16 vCPUs (AMD EPYC).", "HSE06 band edges of a bulk crystal in our DFT code (5 atoms): 11 s on 16 vCPUs (AMD EPYC).", "r²SCAN+rVV10 relaxation of a slab in our DFT code, 3 runs (60 to 150 atoms): 69 to 405 s each on 16 vCPUs (Intel Xeon).", "r²SCAN+rVV10 single point of a slab in our DFT code, 3 runs (60 to 150 atoms): 83 to 790 s each on 16 vCPUs (Intel Xeon)."]}